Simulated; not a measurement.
{"material": "amorphous Ge₃₂Si₁₆Sb₇Te₂₃.₄Se₂₁.₆", "family": "chalcogenide glasses", "design": {"Ge": 32, "As": 0, "Sb": 7, "Si": 16, "Ga": 0, "chalcogens": {"Te": 52, "Se": 48}}, "nominal_atomic_percent": {"Ge": 32, "Si": 16, "Sb": 7, "Te": 23.4, "Se": 21.6}, "method": "One small cell of this glass, which a learned potential quenched from the melt. r²SCAN-D3 in the DFT code relaxed the atoms without spin, in a cell whose volume the potential had set, and HSE06 was run on the result. A gap lies between a cell's highest filled and lowest empty levels at Γ. The gap without tail states leaves about four orbitals per hundred atoms out of each band. The formation energy is from the elements' crystals, with no correction. The quench is many orders of magnitude faster than any real melt's, and the glass has no hydrogen or pores, so a deposited film may be denser or lighter. This composition may crystallise or unmix when it is really melted. In tests r²SCAN-D3 lowered the potential's resting cells by 20 to 75 meV/atom, so the potential's structures are approximate.", "check_against_measurements": "None of these values has been checked against measurements.", "atoms_in_the_cell": {"Ge": 26, "Sb": 6, "Se": 18, "Si": 13, "Te": 19}, "shows_crystalline_order": false, "formation_energy_ev_per_atom": -0.03, "r2scan_gap_ev": 0.594, "r2scan_gap_without_tail_states_ev": 1.27, "hse06_gap_ev": 0.881, "hse06_gap_without_tail_states_ev": 1.619, "relaxation": {"converged": true, "steps": 14, "energy_change_ev": -2.829, "largest_force_left_ev_per_angstrom": 0.032}, "structure_from_the_learned_potential": {"cubic_cell_side_angstrom": 13.527, "positions_angstrom": {"Ge": [[12.883, 9.93, 11.587], [4.777, 7.195, 9.906], [5.75, 2.824, 0.083], [3.291, 13.083, 10.983], [10.732, 12.03, 9.882], [4.427, 10.803, 11.133], [12.538, 10.747, 6.591], [10.94, 0.762, 6.799], [4.057, 6.189, 12.077], [12.154, 7.609, 8.93], [6.461, 10.289, 8.017], [9.026, 5.086, 6.74], [6.175, 4.938, 12.418], [9.883, 13.445, 12.089], [2.851, 9.62, 12.644], [7.705, 2.941, 6.782], [12.925, 10.503, 0.51], [1.541, 13.253, 7.239], [2.745, 9.931, 7.583], [7.144, 8.904, 0.618], [4.63, 5.509, 8.122], [1.9, 3.93, 1.898], [10.29, 8.842, 3.485], [13.278, 1.417, 7.259], [1.756, 8.069, 4.499], [10.605, 2.954, 9.882]], "Sb": [[7.325, 5.984, 10.161], [7.593, 5.143, 2.964], [13.148, 9.158, 2.936], [1.694, 4.856, 11.744], [13.228, 11.751, 4.204], [10.131, 5.52, 9.141]], "Se": [[9.782, 9.347, 0.871], [1.875, 7.825, 6.903], [1.705, 11.26, 0.425], [0.561, 5.297, 0.507], [8.167, 8.586, 7.902], [5.434, 6.473, 6.095], [10.479, 11.904, 7.231], [9.887, 2.339, 12.06], [3.636, 0.409, 1.728], [7.527, 8.898, 11.683], [10.914, 9.47, 10.252], [2.265, 2.276, 12.287], [9.861, 11.294, 3.947], [7.603, 11.88, 9.441], [4.074, 2.237, 4.966], [9.264, 1.553, 8.388], [7.472, 12.321, 1.479], [12.67, 4.818, 5.922]], "Si": [[0.346, 2.929, 5.477], [6.805, 11.024, 11.417], [2.486, 3.78, 5.559], [2.068, 12.57, 4.995], [10.587, 4.263, 5.115], [4.479, 9.461, 9.164], [3.436, 2.475, 0.705], [7.623, 12.748, 12.76], [0.773, 11.2, 8.175], [2.628, 0.943, 3.706], [3.691, 10.976, 5.601], [9.601, 11.457, 1.715], [7.651, 7.041, 6.287]], "Te": [[3.736, 0.369, 8.512], [10.129, 1.801, 4.534], [11.649, 8.323, 6.354], [6.062, 11.743, 5.894], [0.148, 12.23, 10.415], [6.233, 3.562, 9.006], [7.428, 2.428, 2.003], [5.932, 0.874, 11.828], [13.151, 2.478, 9.644], [11.473, 12.893, 0.725], [2.344, 4.352, 8.016], [2.785, 5.593, 3.779], [3.814, 9.438, 3.647], [0.298, 2.02, 3.064], [10.42, 5.431, 2.913], [1.288, 8.28, 10.937], [7.619, 8.235, 4.064], [7.906, 6.228, 0.381], [3.96, 7.792, 0.615]]}}, "structure_relaxed_by_dft": {"cubic_cell_side_angstrom": 13.527, "positions_angstrom": {"Ge": [[12.961, 9.606, 11.902], [4.911, 7.285, 9.976], [5.552, 2.911, 0.278], [2.979, 13.155, 11.159], [10.43, 11.679, 9.933], [4.286, 10.979, 11.078], [12.552, 10.582, 6.605], [11.014, 0.863, 6.709], [4.094, 6.164, 12.029], [12.493, 7.306, 9.049], [6.388, 10.246, 8.013], [9.154, 5.181, 6.712], [6.171, 4.885, 12.409], [9.608, 0.147, 11.649], [2.993, 9.619, 12.663], [7.709, 3.131, 6.728], [13.101, 10.324, 0.933], [1.493, 13.187, 7.171], [2.734, 9.828, 7.5], [6.993, 8.896, 0.786], [4.742, 5.635, 8.185], [1.358, 4.137, 2.041], [10.237, 9.089, 3.597], [13.351, 1.504, 7.296], [2.049, 7.877, 4.316], [10.624, 3.108, 9.722]], "Sb": [[7.441, 6.32, 10.423], [7.626, 5.101, 3.008], [13.253, 8.495, 3.135], [1.634, 5.142, 11.699], [13.365, 11.226, 4.121], [10.265, 5.638, 9.071]], "Se": [[9.811, 9.343, 1.084], [2.02, 7.681, 6.727], [1.812, 11.186, 0.446], [0.71, 5.859, 0.457], [8.159, 8.604, 8.045], [5.537, 6.496, 6.113], [10.574, 12.037, 7.241], [9.592, 2.601, 11.797], [3.214, 0.551, 1.517], [7.634, 9.141, 11.867], [11.131, 8.698, 10.677], [2.305, 2.639, 12.252], [9.876, 11.669, 3.773], [7.472, 11.904, 9.386], [3.965, 1.968, 4.896], [9.278, 1.688, 8.204], [7.376, 12.338, 1.291], [12.867, 5.009, 5.556]], "Si": [[0.359, 2.987, 5.494], [6.642, 11.133, 11.391], [2.585, 3.676, 5.517], [2.135, 12.33, 4.974], [10.702, 4.459, 5.016], [4.388, 9.497, 9.197], [3.14, 2.815, 0.844], [7.434, 12.953, 12.603], [0.752, 11.145, 8.143], [2.457, 0.717, 3.658], [3.829, 10.877, 5.58], [9.554, 11.582, 1.546], [7.74, 7.142, 6.312]], "Te": [[3.664, 0.07, 8.522], [10.173, 1.969, 4.47], [11.548, 8.238, 6.664], [6.198, 11.705, 5.881], [13.433, 11.891, 10.47], [6.481, 3.871, 9.077], [7.49, 2.432, 1.908], [5.604, 1.029, 11.87], [13.087, 2.242, 9.756], [11.182, 12.887, 0.096], [2.553, 4.278, 7.944], [3.177, 5.445, 3.734], [4.164, 9.244, 3.714], [13.518, 1.402, 3.593], [10.424, 5.445, 2.756], [1.484, 8.31, 10.92], [7.628, 8.382, 4.112], [7.806, 6.251, 0.447], [4.132, 7.746, 0.569]]}}, "run_times": ["a learned potential's quench at 0.5 K/ps in LAMMPS, 4 melts to a run, 4 runs (400 to 401 atoms): 4,543 to 8,467 s each on 4 vCPUs (AMD EPYC, Intel Xeon).", "a learned potential's quench of 6 small cells in LAMMPS (81 atoms): 221 s on 4 vCPUs (AMD EPYC).", "r²SCAN-D3 relaxation, 6 runs (79 to 82 atoms): 106 to 264 s each on 16 vCPUs (AMD EPYC).", "r²SCAN-D3 single point, 6 runs (79 to 82 atoms): 8 to 25 s each on 16 vCPUs (AMD EPYC, Intel Xeon).", "HSE06 single point, 6 runs (79 to 82 atoms): 44 to 59 s each on 16 vCPUs (AMD EPYC, Intel Xeon)."]}